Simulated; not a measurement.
{"title": "F dissolved in Re, between its sites and at its vacancies", "series": ["F in elemental metals, at vacancies", "F in elemental metals, between the sites", "Light impurities in Re, at vacancies", "Light impurities in Re, between the sites"], "method": "Plane-wave PAW DFT in VASP 6.6.1, in a neutral periodic cell of the ideal crystal, of fixed size, with no spin–orbit coupling. The supercells have no spin, though PBEsol tested the guest's main structures for a moment. The learned potentials PET-OMat-S 1.0 and PET-MAD-S 1.6 proposed structures and shaped the optimiser's steps, and give none of the values. r²SCAN relaxed them with quicker settings: a coarse 2×2×2 k-mesh, a smearing of 0.2 eV, a cutoff of 400 eV, and softer PAW datasets, some with fewer semicore shells. Those also gave the guest's force constants, by central differences with the host held still. Its final energies are single points at 500 eV, with the recommended or harder datasets, on a 5×5×5 mesh in the coarse mesh's density (Harris's energy), extrapolated from a smearing of 0.1 eV to none. For those each structure was given any symmetry that it had within 0.1 Å, and stretched to those datasets' lattice, which was relaxed at 800 eV. r²SCAN+rVV10, PBEsol and RPBE gave single points at those structures on the coarse mesh, stretched to each one's own lattice (for r²SCAN+rVV10 only to first order, by the pressure), and take r²SCAN's correction for the mesh and its force constants. Each relaxed its own gases and elements.", "search": "Each potential relaxed the guest from starts all over the crystal and within 2.8 Å of each vacancy, and shook the lowest forms. r²SCAN screened the unlike low ones by single points, and relaxed the likeliest. A lower form can be missed, and the guest meets no other defect or guest. Twenty random cases were searched again, harder and from another seed but with the same potentials. They gave no lower interstitial, and one trap that was 0.04 eV lower. ", "definitions": "A solution energy is that of putting one guest atom in the crystal, in the lowest form found, and is positive where that costs energy. It's static unless it has the zero-point energies, of the guest and the gas alone. At a vacancy the guest may take the empty site or lie beside it, and the removed atom joins the host. A binding energy is that gained when an interstitial guest meets a vacancy that is already there. A solubility is the guests per host atom in equilibrium with 1 bar of each named gas, for an ideal gas and guests that don't meet. Above about −2 it only says how far the guest's activity must fall for the solution to be dilute, and any compound that the guest forms with the host would cap it. Values at a temperature count the guest's own harmonic vibrations and its equivalent places, but not the host's vibrations, expansion, melting or changes of phase, which can be worth a decade or two. A relaxation volume is the defect's swelling of the crystal at a fixed shape: the rise in the cell's pressure times its volume, over the bulk modulus for an even scaling of the perfect crystal. A free crystal's can differ much where the crystal is anisotropic or its atoms shift under pressure, and a small one even in sign. The strain energy is roughly what the even swelling would release, and hasn't been taken off.", "known_errors": "We found no sound measurement for this sort of guest and host, so these values are unchecked. In tests, a still finer mesh moved solution and binding energies by up to 0.07 eV (6%) in eight cases, harder datasets at 600 eV by up to 0.04 eV (1%) in six, and a self-consistent density moved five solution energies by up to 0.03 eV (1%). Seventeen metals' vacancies were within 3% of a second program's. The fine mesh's own correction can be 0.6 eV (20 to 60%), so the other methods, which borrow it, aren't wholly independent. The cell's size wasn't tested. Relaxation volumes come from the coarse mesh, and were up to 12% off for five interstitials, and probably about 20% for copper's vacancy, though one doubtful test gave 50%.", "host": {"name": "Re", "structure": "hexagonal close-packed", "space_group": "P6_3/mmc (194)", "r²SCAN lattice constants, Å": [2.765, 2.765, 4.474], "r²SCAN bulk modulus, under a uniform stretch with no relaxation, GPa": 389, "supercell": "96 sites, about 11 Å or more from their images"}, "forms": {"as an interstitial": {"solution energy, eV": {"from F₂ gas": {"static": {"r²SCAN": 1.75, "r²SCAN+rVV10": 1.74, "PBEsol": 2.22, "RPBE": 2.49}, "with zero-point energies": {"r²SCAN": 1.82, "r²SCAN+rVV10": 1.8, "PBEsol": 2.29, "RPBE": 2.55}}, "from HF, leaving H₂": {"static": {"r²SCAN": 4.57, "r²SCAN+rVV10": 4.56, "PBEsol": 5.02, "RPBE": 5.18}, "with zero-point energies": {"r²SCAN": 4.56, "r²SCAN+rVV10": 4.54, "PBEsol": 5.01, "RPBE": 5.17}}}, "agreement": "r²SCAN, r²SCAN+rVV10, PBEsol and RPBE put the static solution energy from F₂ gas from 1.74 to 2.49 eV, a spread of 43% of r²SCAN's value.", "log₁₀ of the solubility in this form": {"under F₂": {"100 °C": {"r²SCAN": -28.7, "r²SCAN+rVV10": -28.6, "PBEsol": -35.1, "RPBE": -38.7}, "400 °C": {"r²SCAN": -17.9, "r²SCAN+rVV10": -17.8, "PBEsol": -21.5, "RPBE": -23.5}, "800 °C": {"r²SCAN": -12.9, "r²SCAN+rVV10": -12.8, "PBEsol": -15.1, "RPBE": -16.4}}, "under HF and H₂": {"100 °C": {"r²SCAN": -66.2, "r²SCAN+rVV10": -65.9, "PBEsol": -72.2, "RPBE": -74.4}, "400 °C": {"r²SCAN": -38.8, "r²SCAN+rVV10": -38.7, "PBEsol": -42.2, "RPBE": -43.4}, "800 °C": {"r²SCAN": -26.1, "r²SCAN+rVV10": -26.0, "PBEsol": -28.2, "RPBE": -29.0}}}, "r²SCAN's lowest form": {"form": "The guest lies 1.5 Å from the nearest site, which is one of Re.", "guest's nearest atoms' distances, Å": {"Re": [2.01, 2.04, 2.04, 2.04]}, "guest's Bader charge, e": -0.76, "guest's Bader volume, Å³": 6.9, "quanta of the guest's vibrations, meV": [60, 60, 79], "relaxation volume, Å³": 12.0, "strain energy of the fixed cell, eV": 0.12, "atoms around the guest (x y z from it, Å)": "Re 0.00 0.00 -2.01; Re 1.58 -0.91 0.92; Re -1.58 -0.91 0.92; Re 0.00 1.82 0.92; Re 0.00 0.00 3.01; Re 2.76 -0.01 -1.51; Re -2.76 -0.01 -1.51; Re -1.37 2.40 -1.51; Re 1.37 2.40 -1.51; Re 1.39 -2.38 -1.51; Re -1.39 -2.38 -1.51; Re 2.78 1.61 0.71; Re -2.78 1.61 0.71; Re 0.00 -3.21 0.71"}}, "at a vacancy": {"lone vacancy's formation energy, eV": {"r²SCAN": 3.2, "r²SCAN+rVV10": 3.37, "PBEsol": 3.47, "RPBE": 3.1}, "solution energy, with the making of the vacancy, eV": {"from F₂ gas": {"static": {"r²SCAN": 1.45, "r²SCAN+rVV10": 1.51, "PBEsol": 1.94, "RPBE": 2.0}, "with zero-point energies": {"r²SCAN": 1.48, "r²SCAN+rVV10": 1.54, "PBEsol": 1.97, "RPBE": 2.03}}, "from HF, leaving H₂": {"static": {"r²SCAN": 4.28, "r²SCAN+rVV10": 4.33, "PBEsol": 4.74, "RPBE": 4.7}, "with zero-point energies": {"r²SCAN": 4.23, "r²SCAN+rVV10": 4.27, "PBEsol": 4.68, "RPBE": 4.65}}}, "binding energy, eV": {"static": {"r²SCAN": 3.49, "r²SCAN+rVV10": 3.6, "PBEsol": 3.76, "RPBE": 3.58}, "with zero-point energies": {"r²SCAN": 3.53, "r²SCAN+rVV10": 3.64, "PBEsol": 3.8, "RPBE": 3.62}}, "agreement": "r²SCAN, r²SCAN+rVV10, PBEsol and RPBE put the static binding energy from 3.49 to 3.76 eV, a spread of 8% of r²SCAN's value.", "log₁₀ of the vacancies per host atom that would trap half of the guests": {"100 °C": {"r²SCAN": -47.9, "r²SCAN+rVV10": -49.4, "PBEsol": -51.5, "RPBE": -49.1}, "400 °C": {"r²SCAN": -26.8, "r²SCAN+rVV10": -27.6, "PBEsol": -28.8, "RPBE": -27.5}, "800 °C": {"r²SCAN": -17.0, "r²SCAN+rVV10": -17.5, "PBEsol": -18.3, "RPBE": -17.4}}, "log₁₀ of the solubility in this form, with vacancies in equilibrium": {"under F₂": {"100 °C": {"r²SCAN": -24.0, "r²SCAN+rVV10": -24.7, "PBEsol": -30.5, "RPBE": -31.4}, "400 °C": {"r²SCAN": -15.1, "r²SCAN+rVV10": -15.5, "PBEsol": -18.7, "RPBE": -19.2}, "800 °C": {"r²SCAN": -10.9, "r²SCAN+rVV10": -11.1, "PBEsol": -13.2, "RPBE": -13.5}}, "under HF and H₂": {"100 °C": {"r²SCAN": -61.4, "r²SCAN+rVV10": -62.1, "PBEsol": -67.6, "RPBE": -67.1}, "400 °C": {"r²SCAN": -36.0, "r²SCAN+rVV10": -36.3, "PBEsol": -39.4, "RPBE": -39.2}, "800 °C": {"r²SCAN": -24.1, "r²SCAN+rVV10": -24.3, "PBEsol": -26.3, "RPBE": -26.1}}}, "in r²SCAN": {"form": "The guest lies 0.93 Å from the nearest site, which is one of Re. Site with no atom of its own within 0.7 Å: Re (0.9 Å from the guest).", "guest's nearest atoms' distances, Å": {"Re": [2.14, 2.14, 2.14]}, "guest's Bader charge, e": -0.71, "guest's Bader volume, Å³": 8.6, "quanta of the guest's vibrations, meV": [40, 40, 45], "relaxation volume, Å³": 0.0, "strain energy of the fixed cell, eV": 0.0, "atoms around the guest (x y z from it, Å)": "Re 1.45 -0.84 -1.33; Re -1.45 -0.84 -1.33; Re 0.00 1.68 -1.33; Re 2.80 -0.03 0.96; Re -2.80 -0.03 0.96; Re -1.37 2.44 0.96; Re 1.37 2.44 0.96; Re 1.43 -2.41 0.96; Re -1.43 -2.41 0.96; Re 2.76 1.59 -1.25; Re -2.76 1.59 -1.25; Re 0.00 -3.19 -1.25; Re 1.35 -0.78 3.12; Re -1.35 -0.78 3.12; Re 0.00 1.56 3.12"}}}, "run_times": ["a perfect crystal, relaxed in r²SCAN in VASP, 3 runs (2 atoms): 370 to 616 s each on 32 vCPUs (AMD EPYC).", "a perfect crystal, relaxed in PBEsol in VASP, 2 runs (2 atoms): 94 to 211 s each on 32 vCPUs (AMD EPYC, Intel Xeon).", "a perfect crystal, relaxed in RPBE in VASP, 2 runs (2 atoms): 119 to 261 s each on 32 vCPUs (AMD EPYC).", "a perfect crystal, relaxed in r²SCAN+rVV10 in VASP, 2 runs (2 atoms): 210 to 785 s each on 32 vCPUs (AMD EPYC).", "a reference gas, relaxed in r²SCAN in VASP, with its vibrations, 3 runs (2 atoms): 197 to 355 s each on 16 vCPUs (AMD EPYC, Intel Xeon).", "a reference gas, relaxed in PBEsol in VASP, with its vibrations, 3 runs (2 atoms): 142 to 195 s each on 16 vCPUs (AMD EPYC, Intel Xeon).", "a reference gas, relaxed in RPBE in VASP, with its vibrations, 3 runs (2 atoms): 90 to 153 s each on 16 vCPUs (AMD EPYC).", "a reference gas, relaxed in r²SCAN+rVV10 in VASP, with its vibrations, 3 runs (2 atoms): 550 to 829 s each on 16 vCPUs (AMD EPYC).", "single points in r²SCAN and r²SCAN+rVV10 in VASP, with Bader charges by critic2, and r²SCAN's levels on the fine mesh, 7 runs (95 to 97 atoms): 4,571 to 17,159 s each on 32 vCPUs (AMD EPYC).", "a PBEsol single point in VASP, on the coarse mesh, 7 runs (95 to 97 atoms): 823 to 1,803 s each on 16 vCPUs (AMD EPYC, Intel Xeon).", "a RPBE single point in VASP, on the coarse mesh, 7 runs (95 to 97 atoms): 898 to 1,308 s each on 16 vCPUs (AMD EPYC, Intel Xeon).", "a search for forms and paths with the learned potential PET-OMat-S 1.0, which only proposes structures (97 atoms): 243 s on 8 vCPUs (Intel Xeon).", "a search for forms and paths with the learned potential PET-MAD-S 1.6, which only proposes structures (97 atoms): 846 s on 8 vCPUs (Intel Xeon).", "the choice of the next runs, with any further paths from the learned potential PET-OMat-S 1.0, 4 runs: 1 to 33 s each on 4 vCPUs (AMD EPYC, Intel Xeon).", "a r²SCAN single point in VASP, to screen a proposed structure, 13 runs (96 to 97 atoms): 743 to 4,739 s each on 16 vCPUs (AMD EPYC, Intel Xeon).", "a r²SCAN relaxation in VASP, with the guest's force constants, 2 runs (96 to 97 atoms): 3,073 to 3,650 s each on 32 vCPUs (AMD EPYC).", "a r²SCAN search for a saddle in VASP, with the guest's force constants and a descent to its ends, 3 runs (97 atoms): 4,929 to 7,120 s each on 32 vCPUs (AMD EPYC, Intel Xeon).", "PBEsol single points in VASP, with and without spin, 3 runs (96 to 97 atoms): 4,111 to 6,807 s each on 16 vCPUs (AMD EPYC, Intel Xeon).", "a search for single sites' forms with the learned potential PET-MAD-S 1.6, which only proposes structures (95 atoms): 303 s on 4 vCPUs (AMD EPYC).", "a search for single sites' forms with the learned potential PET-OMat-S 1.0, which only proposes structures (95 atoms): 158 s on 4 vCPUs (AMD EPYC).", "a r²SCAN relaxation in VASP (95 atoms): 2,554 s on 32 vCPUs (Intel Xeon).", "a search for the guest's forms at a vacancy with the learned potential PET-OMat-S 1.0, which only proposes structures (96 atoms): 100 s on 8 vCPUs (Intel Xeon).", "a search for the guest's forms at a vacancy with the learned potential PET-MAD-S 1.6, which only proposes structures (96 atoms): 201 s on 8 vCPUs (Intel Xeon)."]}